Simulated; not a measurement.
{"material": "amorphous Al₆₆Si₂₅Sc₉ oxide", "family": "silicate, aluminate and oxynitride glasses", "design": {"Al": 66, "Mg": 0, "Sr": 0, "La": 0, "Y": 0, "Sc": 9, "Ta": 0, "Ti": 0, "nitrogen": 0}, "nominal_atomic_percent": {"Al": 25.14, "Si": 9.52, "Sc": 3.43, "O": 61.91}, "method": "One small cell of this glass, which a learned potential quenched from the melt. r²SCAN in the DFT code relaxed the atoms without spin, in a cell whose volume the potential had set, and HSE06 was run on the result. A gap lies between a cell's highest filled and lowest empty levels at Γ, so tail and defect states count. The formation energy is from the elements' crystals and O₂ and N₂ molecules, with no correction. The quench is many orders of magnitude faster than any real melt's, and the glass has no hydrogen or pores, so a deposited film may be denser or lighter. This composition may crystallise or unmix when it is really melted.", "check_against_measurements": "None of these values has been checked against measurements.", "atoms_in_the_cell": {"Al": 19, "O": 49, "Sc": 3, "Si": 8}, "shows_crystalline_order": false, "formation_energy_ev_per_atom": -3.096, "r2scan_gap_ev": 4.456, "hse06_gap_ev": 5.544, "relaxation": {"converged": true, "steps": 5, "energy_change_ev": -0.063, "largest_force_left_ev_per_angstrom": 0.055}, "structure_from_the_learned_potential": {"cubic_cell_side_angstrom": 9.942, "positions_angstrom": {"Al": [[4.343, 1.16, 4.295], [6.281, 3.267, 5.298], [0.028, 0.506, 8.351], [7.463, 7.747, 0.81], [3.01, 1.762, 7.348], [2.345, 1.105, 1.526], [2.104, 7.448, 5.712], [5.212, 4.336, 8.218], [6.4, 6.083, 5.758], [2.427, 6.63, 1.893], [3.214, 8.688, 3.386], [9.745, 2.967, 0.288], [3.946, 9.142, 6.829], [1.95, 3.999, 2.258], [0.748, 8.396, 0.334], [9.342, 5.772, 1.799], [2.627, 6.632, 8.576], [8.874, 5.563, 5.281], [4.915, 5.956, 2.806]], "O": [[7.99, 6.045, 0.611], [3.887, 0.85, 5.995], [6.229, 1.293, 9.481], [2.312, 5.802, 5.314], [3.931, 0.33, 8.355], [3.377, 5.054, 2.444], [3.405, 8.492, 5.105], [2.652, 7.909, 7.374], [8.572, 3.88, 1.331], [5.353, 8.19, 7.307], [8.346, 9.864, 4.201], [4.258, 5.919, 8.616], [1.717, 3.44, 3.866], [7.35, 1.946, 5.547], [4.9, 2.835, 4.227], [7.383, 4.636, 5.242], [7.239, 8.263, 2.518], [2.154, 7.26, 0.212], [8.95, 1.449, 9.641], [1.671, 7.827, 3.037], [9.525, 7.631, 1.455], [4.179, 2.781, 8.479], [7.825, 9.148, 9.785], [4.064, 7.474, 2.375], [7.432, 0.884, 1.884], [9.288, 5.966, 3.586], [6.352, 4.07, 9.529], [2.406, 2.991, 6.172], [0.156, 8.689, 8.632], [1.346, 2.663, 1.25], [3.038, 0.535, 3.152], [6.431, 5.94, 7.554], [0.112, 4.145, 5.993], [5.651, 0.097, 3.795], [8.871, 0.246, 6.884], [3.892, 1.464, 0.838], [9.679, 3.824, 8.726], [0.448, 8.047, 5.488], [5.161, 4.01, 6.478], [9.322, 6.037, 7.112], [1.739, 5.276, 8.038], [5.944, 7.418, 9.886], [6.175, 5.038, 2.071], [1.417, 1.382, 7.95], [1.244, 9.895, 0.962], [1.078, 5.352, 1.605], [0.103, 1.716, 5.046], [5.12, 5.927, 4.552], [7.813, 7.161, 5.47]], "Sc": [[9.014, 8.034, 6.934], [3.612, 4.431, 5.06], [9.58, 8.006, 3.59]], "Si": [[7.121, 4.645, 0.847], [1.064, 2.998, 5.263], [8.626, 1.015, 5.454], [0.301, 4.782, 7.6], [4.614, 1.422, 9.364], [7.051, 9.767, 3.093], [5.54, 7.026, 8.405], [7.547, 0.713, 0.256]]}}, "structure_relaxed_by_dft": {"cubic_cell_side_angstrom": 9.942, "positions_angstrom": {"Al": [[4.358, 1.154, 4.305], [6.274, 3.265, 5.297], [0.018, 0.505, 8.331], [7.465, 7.744, 0.807], [3.005, 1.763, 7.35], [2.355, 1.094, 1.531], [2.12, 7.446, 5.718], [5.203, 4.33, 8.216], [6.397, 6.087, 5.743], [2.43, 6.633, 1.895], [3.21, 8.682, 3.394], [9.739, 2.963, 0.291], [3.939, 9.146, 6.843], [1.943, 4.004, 2.259], [0.754, 8.405, 0.326], [9.353, 5.777, 1.798], [2.628, 6.64, 8.581], [8.872, 5.559, 5.29], [4.923, 5.971, 2.81]], "O": [[8.012, 6.042, 0.601], [3.891, 0.845, 6.008], [6.217, 1.279, 9.476], [2.323, 5.803, 5.34], [3.892, 0.333, 8.374], [3.368, 5.061, 2.462], [3.417, 8.482, 5.108], [2.634, 7.918, 7.379], [8.556, 3.867, 1.335], [5.343, 8.189, 7.301], [8.364, 9.868, 4.188], [4.261, 5.929, 8.6], [1.704, 3.461, 3.874], [7.354, 1.94, 5.538], [4.911, 2.818, 4.229], [7.379, 4.641, 5.228], [7.261, 8.258, 2.525], [2.161, 7.274, 0.219], [8.946, 1.441, 9.645], [1.67, 7.817, 3.053], [9.538, 7.626, 1.456], [4.174, 2.777, 8.483], [7.826, 9.146, 9.795], [4.055, 7.473, 2.376], [7.404, 0.875, 1.881], [9.293, 5.971, 3.585], [6.355, 4.076, 9.527], [2.424, 2.989, 6.165], [0.153, 8.688, 8.619], [1.348, 2.658, 1.264], [3.045, 0.53, 3.161], [6.446, 5.948, 7.546], [0.116, 4.14, 6.008], [5.66, 0.077, 3.802], [8.88, 0.223, 6.851], [3.898, 1.469, 0.845], [9.665, 3.825, 8.733], [0.454, 8.038, 5.469], [5.157, 4.03, 6.472], [9.302, 6.028, 7.123], [1.719, 5.29, 8.063], [5.952, 7.404, 9.878], [6.186, 5.058, 2.074], [1.401, 1.395, 7.953], [1.246, 9.903, 0.953], [1.078, 5.346, 1.586], [0.11, 1.727, 5.056], [5.103, 5.934, 4.555], [7.82, 7.161, 5.449]], "Sc": [[9.019, 8.03, 6.909], [3.605, 4.446, 5.039], [9.57, 7.999, 3.575]], "Si": [[7.125, 4.657, 0.841], [1.075, 3.002, 5.282], [8.632, 1.019, 5.442], [0.291, 4.789, 7.614], [4.602, 1.415, 9.364], [7.054, 9.763, 3.096], [5.554, 7.025, 8.393], [7.539, 0.705, 0.257]]}}, "run_times": ["a learned potential's quench at 7 K/ps in LAMMPS, 4 melts to a run, 4 runs (399 atoms): 3,698 to 4,559 s each on 4 vCPUs (AMD EPYC).", "a learned potential's quench of 6 small cells in LAMMPS (79 atoms): 284 s on 4 vCPUs (AMD EPYC).", "r²SCAN relaxation, 6 runs (79 to 81 atoms): 20 to 31 s each on 16 vCPUs (AMD EPYC).", "r²SCAN single point, 6 runs (79 to 81 atoms): 6 to 9 s each on 16 vCPUs (AMD EPYC, Intel Xeon).", "HSE06 single point, 6 runs (79 to 81 atoms): 11 to 20 s each on 16 vCPUs (AMD EPYC)."]}